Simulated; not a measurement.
{"title": "Electromigration barriers: the Al adatom on AuAl(100)", "crystal": {"formula": "AuAl", "structure": "space group P2_1/m", "space group": "P2_1/m (11)"}, "face": "A bare cut whose top atoms have shifted to the lowest form that was found within its own cell. The learned potentials PET-MAD and PET-OMat searched each of this plane's 8 cuts for such forms, and DFT relaxed their lowest few. Such a form can have a whole layer shifted, or atoms exchanged. Another cut was the lowest before that search, but in deeper slabs this form lies 0.04 J/m² (about 3% of the plane's surface energy) under it in r²SCAN. There was no search for a wider reconstruction. It has Au outermost. Those cuts are all between whole layers. A face with only part of its top layer wasn't among them, and can be lower.", "method": "Plane-wave PAW DFT, in a periodic supercell at 0 K, from structures that a learned potential proposed.", "no_result": "The clean face's cell of 78 atoms has an unstable vibration in r²SCAN, of 1.1i THz, so at 0 K it would distort, and its defects' energies aren't given. That is with 0.25 eV of smearing and k-points up to 0.26 Å⁻¹ apart. A slight instability can be an error of those or of the functional, and warmth can steady a real one.", "run_times": ["r²SCAN relaxation of the crystal, and its stresses in each functional, in the DFT code (8 atoms): 270 s on 16 vCPUs (AMD EPYC).", "r²SCAN relaxation of the clean face in the DFT code (13 atoms): 9 s on 16 vCPUs (AMD EPYC).", "r²SCAN relaxation (78 atoms): 12 s on one H100.", "r²SCAN single point, with a search for lower electronic states, in the DFT code (78 atoms): 28 s on one H100.", "PBEsol single point, with a search for lower electronic states, in the DFT code (78 atoms): 21 s on one H100.", "RPBE single point, with a search for lower electronic states, in the DFT code (78 atoms): 24 s on one H100.", "r²SCAN vibrations in the DFT code (78 atoms): 34 s on one H100."]}